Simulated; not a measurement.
{"property": "structure and energy of a dislocation's core", "host": "BN", "host_structure": "zinc-blende", "dislocation": "30° Shockley partial", "burgers_vector": "1/6⟨112⟩, 1.47 Å long", "line": "⟨110⟩", "glide_plane": "{111}", "form": "B core: another bonding, which relaxed from the start 'glide set, unreconstructed'; N core: glide set, unreconstructed", "series": "The 30° Shockley partial by host and by form, and the dislocations of c-BN.", "cell": "A periodic cell of 288 atoms, 5.1 Å long along the line, has two straight dislocations of opposite sign, joined by a ribbon of intrinsic stacking fault. Each lies 12 Å from the nearest other, and the cell was strained to cancel its mean stress, except along the line. The two cores are chemically unlike, and can carry opposite charges, which shifts each one's electrostatic potential.", "method": "Plane-wave PAW DFT, at 0 K, with no vibrations or spin–orbit coupling. Every run has a cutoff of 330 eV (the middle of its fade, and below the program's default for many elements) and Gaussian smearing of 0.01 eV. r²SCAN relaxed the structures, at its own lattice. The values in HSE06 and a dielectric-dependent r²SCAN hybrid (22.4% exact exchange, which is 1/ε∞ in r²SCAN) are single points on those. Each supercell's energy follows the DFT code's search for lower electronic states, magnetic ones included. Forces are under 0.005 eV/Å on a 1×1×2 k-mesh that is shifted by a quarter step. The final energies and bands are on Γ-centred meshes, of 1×1×6 in r²SCAN, and 1×1×4 in HSE06 and the dielectric-dependent r²SCAN hybrid.", "search": "Classical potentials, fitted to other crystals of this sort or to this one, relaxed 693 starts from elasticity, some after heating. DFT relaxed 3 of their low or well-known forms. The learned potential PET-MAD then relaxed 320 random leaps from the lowest, and DFT relaxed 1 of its other forms. Only neutral, stoichiometric cells of this period were tried.", "definition": "Energies are for each Å of one dislocation, as the mean of the two. The excess is over the same atoms in the perfect crystal, and depends on this cell. The core's energy is that less the array's anisotropic elastic energy and the fault's, such that a lone dipole of width d along x has 2 E_core + 2 K ln(d/b) + γd. So it depends on the choice of b as the core's radius. The excess volume is the cell's over the crystal's for the same atoms, at the crystal's length along the line. Forms are compared by the core's energy, with r²SCAN's elastic and fault energies in every method.", "known_errors": "This kind of calculation missed its check against measurements. Only 4 of 11 HSE06 level depths were within a factor of 1.5 (median error 61%), and those of partials in CdTe, ZnSe and GaN, which charge each other in these cells, were 680–850% too deep. r²SCAN matched 9 of 11 imaged forms, no better than guessing, missing AlN's edge and GaN's mixed core. Two spacings in CdTe were 1% and 11% too wide. Energies and bond lengths are unchecked. For the lowest forms of 12 partials and Lomer dislocations, a cell with 1.8 times the atoms changed the core's energy by 0.005 eV/Å (2%) on average, and the array's HSE06 gap by 0.05 eV (5%). Split and metallic cores can change several times as much. In 19 random cases, twice as many leaps from another seed found a lower form twice, by up to 0.015 eV/Å (4%), and once missed the first search's, by 0.07 eV/Å (12%). In 58 tests of r²SCAN, PBEsol and RPBE on small cells, these settings gave forces within 0.5% of those at 600 eV with the default cores.", "doubts": ["Some of these results are doubtful; see the notes after them."], "excess_energy_eV_per_ang": {"r²SCAN": 1.485, "HSE06": 1.552, "dielectric-dependent r²SCAN hybrid": 1.586}, "agreement": "They span 0.101 eV/Å, or 7% of their mean size.", "in_r²SCAN": {"core_energy_eV_per_ang": 0.638, "elastic_energy_eV_per_ang": 0.753, "prefactor_K_eV_per_ang": 0.439, "fault_energy_mJ_per_m2": 207, "excess_volume_ang3_per_ang": 1.1, "crystal": {"lattice_ang": {"a": 3.61}, "stiffness_GPa": {"C11": 824, "C12": 175, "C44": 468}}}, "forms": {"energy_over_r²SCAN's_lowest_form_eV_per_ang": {"B core: another bonding, which relaxed from the start 'glide set, unreconstructed'; N core: glide set, unreconstructed": {"r²SCAN": 0.0, "HSE06": 0.0, "dielectric-dependent r²SCAN hybrid": 0.0}, "shuffle set, without the glide set's core column": {"r²SCAN": 0.946, "HSE06": 0.981, "dielectric-dependent r²SCAN hybrid": 0.987}}, "agreement": "No method puts another form more than 0.005 eV/Å below r²SCAN's lowest.", "starts_that_gave_no_form_of_their_own": {"glide set, with its core atoms paired along the line": "It became like the form: B core: another bonding, which relaxed from the start 'glide set, unreconstructed'; N core: glide set, unreconstructed."}}, "Kohn_Sham_levels": {"about": "In eV above the perfect crystal's valence edge, as the potential at the atoms farthest from the cores places it, and at the mesh's k-points. Each lowest_empty_level includes any fall that r²SCAN finds on a mesh with 3×3 points across the line, which catches valleys away from Γ. They include the shifts from the array's strain and its fault. Where has_gap is false, bands overlap or are partly filled. bands has up to four filled and four empty ones that reach into the gap (in a magnetic cell each is one spin's), each as its lowest and highest level, its filling, and at its end nearest mid-gap its shares within 2.3 bonds of the B core and the N core (where an even spread gives 0.11).", "r²SCAN": {"crystal's_gap": 5.0, "highest_filled_level": 2.0, "lowest_empty_level": 1.98, "has_gap": false, "sum_of_the_moments'_sizes_muB": 0.94}, "HSE06": {"crystal's_gap": 5.79, "highest_filled_level": 2.22, "lowest_empty_level": 2.22, "has_gap": false, "sum_of_the_moments'_sizes_muB": 1.41, "bands": [[-0.01, 0.47, 1.0, 0.0, 0.88], [0.2, 1.59, 1.0, 0.0, 0.93], [0.47, 1.56, 1.0, 0.93, 0.03], [1.57, 2.22, 0.75, 0.0, 0.95], [1.59, 3.23, 0.25, 0.0, 0.93], [3.73, 4.5, 0.0, 0.95, 0.0], [5.71, 6.41, 0.0, 0.95, 0.0]]}, "dielectric-dependent r²SCAN hybrid": {"crystal's_gap": 6.68, "highest_filled_level": 2.24, "lowest_empty_level": 2.57, "has_gap": false, "sum_of_the_moments'_sizes_muB": 1.45}}, "structure_in_r²SCAN": {"about": "z is along the line, and y normal to {111}. The atoms nearest to a core are given as element, x, y and z in Å from its middle, and Löwdin charge in e (less the cell's mean). Atoms count as bonded within 1.2 times the crystal's bond, and like ones that share no unlike neighbour within 1.22 times their covalent radii's sum and 1.4 bonds (1.5 if both lack a neighbour). A core is named after the element of most of its oddly bonded atoms.", "cell_ang": [[13.73, -12.55, 0.74], [12.89, 12.55, -0.65], [0.0, 0.0, 5.11]], "B core": {"period_ang": 5.11, "in_5.11_ang_of_line": {"rings_of_3_4_5_or_7_atoms": {}, "atoms_without_their_four_usual_neighbours": {"B bonded to 3 N": 2}}, "shortest_and_longest_bonds_ang": {"B–N": [1.48, 1.68]}, "least_and_greatest_bond_angle_deg": [94, 125], "least_and_greatest_Voronoi_volume_percent_over_the_crystal's": [-3.9, 13.0], "electron's_potential_energy_around_it_over_the_far_atoms'_eV": -0.24, "atoms": ["B 0.05 0.25 3.35 0.29", "B 0.05 0.25 1.08 0.29", "N -1.23 -0.41 3.76 -0.37", "N -1.27 -0.42 1.21 -0.36", "N 1.33 -0.43 0.68 -0.38", "N 1.37 -0.44 3.23 -0.37", "N 0.05 1.73 0.95 -0.36", "N 0.05 1.73 3.49 -0.36", "B -2.03 0.11 4.99 0.39", "B -2.05 0.11 2.45 0.39", "B 2.13 0.10 4.55 0.39", "B 2.15 0.09 1.99 0.40", "B -1.11 -1.98 3.96 0.38", "B -1.11 -1.98 1.40 0.38", "B -0.69 2.23 4.80 0.38", "B 1.23 -2.01 0.47 0.39", "B -0.70 2.25 2.25 0.39", "B 1.24 -2.02 3.02 0.39", "N -0.30 -2.49 2.79 -0.39", "N -0.30 -2.49 0.23 -0.39", "B 1.50 2.22 0.85 0.38", "B 1.51 2.22 3.40 0.38", "N -2.11 1.66 4.90 -0.38", "N -2.12 1.67 2.35 -0.38", "N 2.21 1.67 4.64 -0.39", "N 2.21 1.67 2.08 -0.39"]}, "N core": {"period_ang": 2.55, "in_5.11_ang_of_line": {"rings_of_3_4_5_or_7_atoms": {}, "atoms_without_their_four_usual_neighbours": {"N bonded to 3 B": 2}}, "shortest_and_longest_bonds_ang": {"B–N": [1.47, 1.68]}, "least_and_greatest_bond_angle_deg": [99, 129], "least_and_greatest_Voronoi_volume_percent_over_the_crystal's": [-3.4, 14.1], "electron's_potential_energy_around_it_over_the_far_atoms'_eV": 0.23, "atoms": ["N -0.06 -0.25 2.88 -0.36", "N -0.06 -0.25 0.33 -0.36", "B 1.25 0.37 2.63 0.39", "B 1.25 0.37 0.08 0.39", "B -1.37 0.39 0.59 0.39", "B -1.37 0.39 3.14 0.39", "B -0.05 -1.74 0.35 0.37", "B -0.05 -1.74 2.90 0.37", "N 2.06 -0.14 1.40 -0.37", "N 2.06 -0.14 3.95 -0.37", "N -2.18 -0.13 1.83 -0.38", "N -2.18 -0.13 4.38 -0.38", "N 1.11 1.94 4.95 -0.38", "N 1.11 1.94 2.40 -0.38", "N -1.23 1.96 0.81 -0.39", "N -1.23 1.96 3.36 -0.39", "N 0.69 -2.27 1.59 -0.37", "N 0.69 -2.27 4.15 -0.37", "B 0.31 2.45 3.57 0.39", "B 0.31 2.45 1.01 0.39", "N -1.51 -2.25 0.44 -0.37", "N -1.51 -2.25 2.99 -0.37", "B 2.12 -1.70 1.49 0.38", "B 2.12 -1.70 4.04 0.38", "B -2.21 -1.70 4.31 0.38", "B -2.21 -1.70 1.76 0.38"]}}, "notes_on_the_results": {"doubts": ["In r²SCAN this cell has little or no gap, so its energy and structure may depend on the few k-points along the line, and a hybrid's gap or moments there can be false.", "The DFT code warned of uneven_filling in the dielectric-dependent r²SCAN hybrid.", "The DFT code warned of unstable_filling in HSE06."]}, "run_times": ["r²SCAN relaxations of a clean dipole's atoms and cell, in the DFT code, 3 runs (288 atoms): 293 to 432 s each on 8 vCPUs (AMD EPYC).", "r²SCAN band edges of a clean dipole, in the DFT code, 2 runs (288 atoms): 16 to 26 s each on 16 vCPUs (AMD EPYC).", "r²SCAN band edges of a clean dipole, in the DFT code (288 atoms): 15 s on one H100.", "r²SCAN single point of a clean dipole, with a search for lower electronic states, in the DFT code (288 atoms): 811 s on 8 vCPUs (AMD EPYC).", "HSE06 single point of a clean dipole, with a search for lower electronic states, in the DFT code (288 atoms): 101 s on one H200.", "dielectric-dependent r²SCAN hybrid single point of a clean dipole, with a search for lower electronic states, in the DFT code (288 atoms): 56 s on one H200.", "r²SCAN relaxations of the stacking fault alone, in the DFT code (12 atoms): 14 s on 8 vCPUs (AMD EPYC).", "a search for other forms of the cores, with the learned potential PET-MAD, 2 runs (284 to 288 atoms): 651 to 808 s each on 16 vCPUs (Intel Xeon).", "r²SCAN single point of the perfect supercell, with a search for lower electronic states, in the DFT code (288 atoms): 103 s on 8 vCPUs (AMD EPYC).", "HSE06 single point of the perfect supercell, with a search for lower electronic states, in the DFT code (288 atoms): 18 s on one H200.", "dielectric-dependent r²SCAN hybrid single point of the perfect supercell, with a search for lower electronic states, in the DFT code (288 atoms): 24 s on one H200."]}